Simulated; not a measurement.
{"formula": "EuReH9", "space_group": "Cmcm", "property": "Bader charges", "method": {"name": "r²SCAN, with Bader's analysis of the density", "program": "our DFT code", "known_error": "In our tests on over 100 crystals, our DFT code's and VASP's mean charges of an element differed by 0.01 e in the median, and by about 0.3 e at most, in perchlorates, where our DFT code's match a calculation with all the electrons."}, "notes": ["Sites are numbered by element in the order of the structure's list, and are given only where an element's atoms differ by 0.05 e or more.", "A Bader charge is not an oxidation state: in a salt it's usually smaller, and in an alloy it also counts how the atoms share the space.", "Our own script averages the atoms' charges, and gives any maximum of the density on a bond between two like atoms of a non-metal or metalloid to those atoms.", "The values leave out spin–orbit coupling.", "The remaining notes are on the crystal's structure and ground state.", "r²SCAN can make the volume of a compound of divalent Eu 5% too small.", "r²SCAN puts europium's filled 4f states too high, so the real gap may be much wider than r²SCAN's.", "With spin–orbit coupling a gap in r²SCAN is usually too narrow, so it needn't be nearer the real one than the gap without.", "r²SCAN can choose the wrong magnetic order, or give one to a crystal that really has none."], "caution": "The crystal's structure or ground state is in some doubt; see the notes after the results.", "values": {"mean_charges_e": {"Eu": 1.61, "Re": 1.22, "H": -0.31}, "charges_of_unlike_sites_e": {"H1": -0.29, "H2": -0.29, "H3": -0.35, "H4": -0.32}, "mean_basin_volumes_Å3": {"Eu": 19.7, "Re": 13.2, "H": 7.1}}, "structure": {"cell": {"a": 4.978, "b": 8.803, "c": 8.8}, "sites": [["Eu", "4a", 0, 0, 0], ["Re", "4c", 0, 0.3342, 0.25], ["H", "4c", 0, 0.1465, 0.25], ["H", "8f", 0, 0.4292, 0.0853], ["H", "8g", 0.2419, 0.4694, 0.25], ["H", "16h", 0.2411, 0.2637, 0.1336]], "relaxed_in": "r²SCAN", "starting_structure": "a guess, made by putting other elements into another crystal's structure, and relaxing or resizing it with learned potentials"}, "ground_state": {"method": "r²SCAN", "program": "our DFT code", "energy_above_hull_meV_per_atom": 0, "magnetic_order": "ferromagnetic", "kind_of_order_is_decided_in_this_method": false}, "notes_on_the_results": {"notes": ["The remaining notes are on the crystal's structure and ground state.", "The magnetic order is undecided, since the lowest states are too close to rank with confidence.", "The gap depends on the order: in r²SCAN and on the same k-points, another state, with opposed spins and no net moment, has a gap that is 0.15 eV wider."]}, "run_times": {"this_property": ["Our DFT code, r²SCAN single point with Bader charges (22 atoms, 240 k-points, spin-polarised): 21 s on 16 vCPUs (Intel Xeon)."]}}